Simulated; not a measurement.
{"material": "Fd-3m Ti₂C(100) on Pnma Sb₂Se₃(100)", "family": "metals on semiconductors and insulators", "design": {"substrate": "Sb2Se3", "film": "Ti2C", "fit": 1}, "method": "One abrupt interface between two stoichiometric slabs in vacuum, at 0 K, with the film strained to the substrate. Indices are on the axes of each space group's standard setting. Each crystal was relaxed beforehand in r²SCAN+rVV10 in VASP. The learned potential PET-MAD ranked its faces and endings, and with D3 chose the arrangement, and but for magnetic metals and some other magnets set the film's thinning and inner displacements and each slab's far face, which DFT holds as they are. r²SCAN+rVV10 in our DFT code (PAW, 480 eV, dipole correction) relaxed up to 6 Å on each side of the interface, and the same atoms of each slab alone, for up to three pairs of endings. The values are those of the pair with the highest work of separation less the cost of its two cuts, which is the potential's less what the bare slabs gain in DFT. Band edges are those of the unstrained bulk crystals in HSE06, plus any spin–orbit shift from r²SCAN in VASP, lined up by the atoms' potentials in each slab's middle, and followed to the interface along any field there.", "check_against_measurements": {"summary": "The barriers were compared with published measurements on 249 pairs, whatever face was measured and with a pair's two barriers related by its measured gap, and were 0.45 eV off for electrons and 0.53 for holes (root mean square), with the largest misses on wide gaps. Their differences between two substrates under one metal beat predicting none, though for electrons only narrowly without the gaps of over 5 eV, but those between two metals on one substrate didn't: they were 0.44 eV off against 0.38, though 70% of those measured at 0.2 eV or more had the right sign. The works were compared with those of 62 pairs, mostly from liquid drops on ceramics or glass and then raised by 28% (the median by which the solid metals' calculated surface energies exceed their liquids' measured surface tensions), and were 0.76 J/m² too high on average, most of all on nitrides, SiC and diamond, and their differences were worse than predicting none (1.04 against 0.54 J/m²). The dipole is unchecked. Where two metals' barriers were calculated to differ by 0.65 eV or more, the measured difference was typically a third of that, so a ranking of metals is the calculation's, and may not hold in real contacts. The 25 electron barriers that were calculated at 0.6 eV or less, with 1.5 eV or more for holes, were 0.5 eV too low on average. About a fifth of the library was added after this comparison: most of its magnets, ordered alloys and semimetals, every crystal of over 24 atoms, and those with Pr, Nd or a noble gas. Eleven electron barriers with those metals, seven of them Cr's, were then 0.77 eV off, or 0.43 without Cr on BN, which was 2.2 eV too low. Three more were stopped unfinished.", "properties": {"electron barrier": {"bar": "missed, with an error in a change of substrate of 0.63 eV, against a bar of 0.40 and 1.31 for predicting no change", "least_change_taken_as_resolved": "0.65 eV"}, "hole barrier": {"bar": "missed, with an error in a change of substrate of 0.80 eV, against a bar of 0.40 and 1.71 for predicting no change", "least_change_taken_as_resolved": "0.8 eV"}}, "failed": {"a barrier's change between two metals on one substrate": "an error of 0.44 eV, against a bar of 0.40 and 0.38 for predicting no change", "work of separation": "an error in a change of 1.04 J/m², against a bar of 0.45 and 0.54 for predicting no change"}}, "known_limit": "Against measurements of liquid metals on crystals with a gap, this method's works of separation did worse than predicting no change. They are those of ideal, clean faces, and can be many times the measured ones, above all on diamond, SiC and nitrides.", "warnings": ["Nothing tests how far the two crystals would react in time, or whether this interface could be grown. Other faces, endings or oxygen contents can give very different values."], "caution": "Some of these results are doubtful; see the notes after them.", "substrate": {"formula": "Sb2Se3", "space_group": "Pnma", "lattice_lengths_A": [11.993, 3.991, 11.636], "face": "(100)", "cells_in_the_ending": 1, "outer_planes_before_relaxing": "Se, SbSe at 0.9 Å, SbSe at 2.0 Å, SbSe at 3.0 Å", "on_the_relaxed_bare_face": "each element's outermost atom lies at a depth of 0.0 Å for Se and 0.9 Å for Sb", "hse06_gap_eV": 1.34, "r2scan_rvv10_gap_without_spin_orbit_coupling_eV": 1.12, "spin_orbit_coupling_included": true, "bare_ionisation_energy_eV": 5.47, "bare_electron_affinity_eV": 4.13}, "film": {"formula": "Ti2C", "space_group": "Fd-3m", "lattice_lengths_A": [8.612, 8.612, 8.612], "face": "(100)", "cells_in_the_ending": 1, "outer_planes_before_relaxing": "Ti₄C₂, Ti₄C₂ at 2.2 Å", "on_the_relaxed_bare_face": "each element's outermost atom lies at a depth of 0.0 Å for C and 0.2 Å for Ti", "note": "The lattice lengths are the unstrained crystal's, and the bare levels the strained film's.", "bare_work_function_eV": 4.02}, "fit": "4 cells of Ti₂C(100) on 3 of Sb₂Se₃(100), with [01-1] along [001], in 139.3 Å² and 264 atoms; the film is strained by −1.7% and −4.5% in the plane and +3.0% along its normal", "values": {"electron_barrier_eV": 0.65, "hole_barrier_eV": 0.69, "work_of_separation_J_per_m2": 2.1, "shortest_distance_across_A": 2.3, "interface_dipole_eV": -0.76}, "standard_errors": {}, "definitions": {"electron_barrier_eV": "The substrate's conduction edge less the Fermi level.", "hole_barrier_eV": "The Fermi level less the substrate's valence edge.", "work_of_separation_J_per_m2": "The energy to part the interface into two relaxed slabs, with the film still strained.", "shortest_distance_across_A": "The shortest distance between an atom of the substrate and one of the film.", "interface_dipole_eV": "How far joining raises the film's levels against the substrate's, from where a common vacuum level puts them."}, "search": ["the learned potential PET-MAD, with D3's dispersion, relaxed 32 placings, and has a work of separation of 2.29 J/m² for this one", "Sb₂Se₃ ends, before relaxing and in one cell of its face, in Se, SbSe at 0.9 Å, SbSe at 2.0 Å, SbSe at 3.0 Å", "Ti₂C ends, before relaxing and in one cell of its face, in Ti₄C₂, Ti₄C₂ at 2.2 Å"], "other_endings": [], "bonding": "shortest distance across 2.30 Å (C–Sb, the film's atom first); contacts within 1.17 times their covalent radii and 0.7 Å of both atoms' shortest: C–Sb 0.7 per nm² at 2.30 Å, Ti–Se 14.4 per nm² at 2.48–2.82 Å, Ti–Sb 5.7 per nm² at 2.70–3.23 Å", "structure": {"cell_A": [[0.0, 11.636, 0.0], [-11.974, 0.0, 0.0], [0.0, 0.0, 50.4]], "symbols": "Se Sb Se Se Sb Sb Se Se Sb Se Se Sb Se Se Sb Sb Se Se Sb Se Se Sb Se Se Sb Sb Se Se Sb Se Se Sb Se Se Sb Sb Se Se Sb Se Se Sb Se Se Sb Sb Se Se Sb Se Se Sb Se Se Sb Sb Se Se Sb Se Se Sb Se Se Sb Sb Se Se Sb Se Se Sb Se Se Sb Sb Se Se Sb Se Se Sb Se Se Sb Sb Se Se Sb Se Se Sb Se Se Sb Sb Se Se Sb Se Se Sb Se Se Sb Sb Se Se Sb Se Se Sb Se Se Sb Sb Se Se Sb Se Ti Ti C C Ti Ti Ti Ti C C Ti Ti Ti Ti C C Ti Ti Ti Ti C C Ti Ti Ti Ti C C Ti Ti Ti Ti C C Ti Ti Ti Ti C C Ti Ti Ti Ti C C Ti Ti Ti Ti C C Ti Ti Ti Ti C C Ti Ti Ti Ti C C Ti Ti Ti Ti C C Ti Ti Ti Ti C C Ti Ti Ti Ti C C Ti Ti Ti Ti C C Ti Ti Ti Ti C C Ti Ti Ti Ti C C Ti Ti Ti Ti C C Ti Ti Ti Ti C C Ti Ti Ti Ti C C Ti Ti Ti Ti C C Ti Ti Ti Ti C C Ti Ti Ti Ti C C Ti Ti Ti Ti C C Ti Ti", "substrate_atoms": 120, "positions_from_the_learned_potential_A": [[-6.99, 2.22, 7.13], [-5.0, 0.53, 8.0], [-5.0, 5.28, 7.95], [-6.99, 10.08, 9.13], [-6.99, 4.04, 9.19], [-4.99, 7.88, 10.11], [-4.99, 1.49, 10.38], [-6.99, 6.42, 11.21], [-6.99, 11.21, 11.46], [-4.99, 9.39, 12.28], [-6.99, 3.57, 13.23], [-4.99, 5.38, 14.01], [-4.99, 0.63, 14.23], [-6.99, 7.3, 15.12], [-6.99, 2.0, 15.4], [-4.99, 9.64, 16.12], [-4.99, 4.33, 16.4], [-6.99, 11.0, 17.29], [-6.99, 6.26, 17.5], [-4.99, 8.07, 18.28], [-6.99, 2.25, 19.23], [-4.99, 0.44, 20.01], [-4.99, 5.18, 20.22], [-6.99, 10.15, 21.11], [-6.99, 3.82, 21.39], [-4.99, 7.81, 22.11], [-4.99, 1.49, 22.39], [-6.99, 6.45, 23.28], [-6.99, 11.2, 23.49], [-4.99, 9.39, 24.27], [-7.23, 3.59, 25.25], [-4.96, 5.71, 26.09], [-5.16, 0.84, 26.1], [-6.56, 7.25, 27.68], [-7.05, 2.27, 27.47], [-5.4, 10.16, 27.37], [-4.94, 4.16, 28.24], [-5.62, 2.05, 30.72], [-5.87, 6.05, 29.91], [-5.48, 10.24, 30.77], [-3.0, 2.22, 7.13], [-1.01, 0.53, 8.0], [-1.0, 5.28, 7.95], [-2.99, 10.08, 9.13], [-3.0, 4.04, 9.19], [-1.0, 7.88, 10.11], [-1.0, 1.49, 10.38], [-3.0, 6.42, 11.21], [-3.0, 11.21, 11.46], [-1.0, 9.39, 12.28], [-2.99, 3.57, 13.23], [-1.0, 5.38, 14.01], [-1.0, 0.63, 14.23], [-2.99, 7.3, 15.12], [-2.99, 2.0, 15.4], [-1.0, 9.64, 16.12], [-1.0, 4.33, 16.4], [-2.99, 11.0, 17.29], [-2.99, 6.26, 17.5], [-1.0, 8.07, 18.28], [-2.99, 2.25, 19.23], [-1.0, 0.44, 20.01], [-1.0, 5.18, 20.22], [-2.99, 10.15, 21.11], [-2.99, 3.82, 21.39], [-1.0, 7.81, 22.11], [-1.0, 1.49, 22.39], [-2.99, 6.45, 23.28], [-2.99, 11.2, 23.49], [-1.0, 9.39, 24.27], [-2.89, 3.75, 25.05], [-1.04, 5.63, 26.21], [-1.2, 0.45, 26.38], [-3.0, 7.19, 26.98], [-2.9, 2.34, 27.22], [-2.35, 10.25, 28.04], [-1.09, 4.13, 28.38], [-2.62, 0.56, 29.7], [-2.72, 7.5, 30.04], [-11.58, 10.4, 30.67], [-10.98, 2.22, 7.13], [-8.99, 0.53, 8.0], [-8.99, 5.28, 7.95], [-10.98, 10.08, 9.13], [-10.98, 4.04, 9.19], [-8.99, 7.88, 10.11], [-8.98, 1.49, 10.38], [-10.98, 6.42, 11.21], [-10.98, 11.21, 11.46], [-8.98, 9.39, 12.28], [-10.98, 3.57, 13.23], [-8.98, 5.38, 14.01], [-8.98, 0.63, 14.23], [-10.98, 7.3, 15.12], [-10.98, 2.0, 15.4], [-8.98, 9.64, 16.12], [-8.98, 4.33, 16.4], [-10.98, 11.0, 17.29], [-10.98, 6.26, 17.5], [-8.98, 8.07, 18.28], [-10.98, 2.25, 19.23], [-8.98, 0.44, 20.01], [-8.98, 5.18, 20.22], [-10.98, 10.15, 21.11], [-10.98, 3.82, 21.39], [-8.98, 7.81, 22.11], [-8.98, 1.49, 22.39], [-10.98, 6.45, 23.28], [-10.98, 11.2, 23.49], [-8.98, 9.39, 24.27], [-10.92, 3.42, 25.29], [-9.14, 5.18, 26.17], [-9.03, 0.31, 26.84], [-11.32, 7.45, 27.68], [-11.05, 2.28, 27.66], [-7.81, 11.1, 29.02], [-9.15, 4.08, 28.54], [-11.54, 2.07, 30.76], [-11.53, 7.0, 30.16], [-8.53, 8.73, 29.78], [-11.57, 10.45, 43.11], [-11.57, 1.81, 43.12], [-1.09, 9.04, 43.27], [-4.1, 9.04, 43.27], [-2.59, 1.81, 43.08], [-2.6, 10.45, 43.07], [-4.08, 9.04, 41.05], [-1.11, 9.04, 41.05], [-2.59, 10.49, 40.99], [-2.59, 1.77, 40.99], [-1.12, 0.31, 40.92], [-4.07, 0.31, 40.92], [-2.59, 1.75, 38.88], [-2.59, 10.51, 38.88], [-4.09, 0.31, 38.8], [-1.09, 0.31, 38.8], [-11.57, 10.51, 38.7], [-11.57, 1.75, 38.7], [-1.07, 0.31, 36.69], [-4.12, 0.31, 36.69], [-5.59, 1.76, 36.6], [-5.59, 10.49, 36.58], [-4.12, 9.04, 36.51], [-1.06, 9.04, 36.5], [-5.59, 10.49, 34.46], [-5.59, 1.76, 34.49], [-1.08, 9.06, 34.38], [-4.08, 9.06, 34.41], [-2.6, 1.77, 34.36], [-2.57, 10.51, 34.36], [-4.04, 3.24, 32.32], [-1.13, 9.05, 32.28], [-2.57, 10.5, 32.27], [-2.61, 1.8, 32.27], [-1.21, 0.33, 31.91], [-3.98, 0.32, 31.92], [-11.57, 4.63, 43.11], [-11.57, 7.62, 43.12], [-1.09, 3.22, 43.27], [-4.1, 3.22, 43.27], [-2.59, 7.62, 43.08], [-2.6, 4.63, 43.07], [-4.08, 3.22, 41.05], [-1.11, 3.22, 41.05], [-2.59, 4.67, 40.99], [-2.59, 7.59, 40.99], [-1.12, 6.13, 40.92], [-4.07, 6.13, 40.92], [-2.59, 7.57, 38.88], [-2.59, 4.69, 38.88], [-4.09, 6.13, 38.8], [-1.09, 6.13, 38.8], [-11.57, 4.69, 38.7], [-11.57, 7.57, 38.7], [-1.07, 6.13, 36.69], [-4.12, 6.13, 36.69], [-5.59, 7.58, 36.58], [-5.59, 4.67, 36.59], [-4.12, 3.22, 36.51], [-1.07, 3.22, 36.51], [-5.59, 4.65, 34.47], [-5.57, 7.61, 34.46], [-1.11, 3.21, 34.4], [-4.1, 3.21, 34.41], [-2.58, 7.61, 34.37], [-2.61, 4.67, 34.37], [-3.98, 9.04, 32.33], [-1.2, 3.24, 32.32], [-2.64, 4.68, 32.17], [-2.57, 7.56, 32.28], [-1.19, 6.09, 32.16], [-4.07, 6.13, 32.13], [-5.59, 10.45, 43.11], [-5.59, 1.81, 43.12], [-7.08, 9.04, 43.27], [-10.08, 9.04, 43.27], [-8.58, 1.81, 43.08], [-8.58, 10.45, 43.07], [-10.06, 9.04, 41.05], [-7.1, 9.04, 41.05], [-8.58, 10.49, 40.99], [-8.58, 1.77, 40.99], [-7.11, 0.31, 40.92], [-10.05, 0.31, 40.92], [-8.58, 1.75, 38.88], [-8.58, 10.51, 38.88], [-10.08, 0.31, 38.8], [-7.08, 0.31, 38.8], [-5.59, 10.51, 38.7], [-5.59, 1.75, 38.7], [-7.06, 0.31, 36.69], [-10.1, 0.31, 36.69], [-11.58, 1.76, 36.6], [-11.56, 10.49, 36.59], [-10.1, 9.04, 36.48], [-7.05, 9.04, 36.48], [-11.55, 10.49, 34.47], [-11.59, 1.76, 34.49], [-7.07, 9.04, 34.33], [-10.09, 9.05, 34.34], [-8.58, 1.75, 34.35], [-8.58, 10.47, 34.3], [-9.99, 3.21, 32.33], [-7.21, 8.98, 32.14], [-8.58, 10.52, 32.22], [-8.58, 1.76, 32.22], [-7.18, 0.32, 31.96], [-10.02, 0.31, 32.07], [-5.59, 4.63, 43.11], [-5.59, 7.62, 43.12], [-7.08, 3.22, 43.27], [-10.08, 3.22, 43.27], [-8.58, 7.62, 43.08], [-8.58, 4.63, 43.07], [-10.06, 3.22, 41.05], [-7.1, 3.22, 41.05], [-8.58, 4.67, 40.99], [-8.58, 7.59, 40.99], [-7.11, 6.13, 40.92], [-10.05, 6.13, 40.92], [-8.58, 7.57, 38.88], [-8.58, 4.69, 38.88], [-10.08, 6.13, 38.8], [-7.08, 6.13, 38.8], [-5.59, 4.69, 38.7], [-5.59, 7.57, 38.7], [-7.05, 6.13, 36.68], [-10.11, 6.13, 36.69], [-11.57, 7.58, 36.58], [-11.58, 4.67, 36.59], [-10.11, 3.21, 36.51], [-7.06, 3.21, 36.51], [-11.58, 4.65, 34.47], [-11.57, 7.61, 34.46], [-7.08, 3.2, 34.4], [-10.08, 3.19, 34.42], [-8.58, 7.63, 34.37], [-8.59, 4.64, 34.39], [-9.98, 9.0, 32.12], [-7.18, 3.23, 32.3], [-8.61, 4.66, 32.2], [-8.6, 7.47, 32.29], [-7.17, 6.08, 32.3], [-10.03, 6.09, 32.27]], "relaxed_positions_A": [[-6.99, 2.22, 7.13], [-5.0, 0.53, 8.0], [-5.0, 5.28, 7.95], [-6.99, 10.08, 9.13], [-6.99, 4.04, 9.19], [-4.99, 7.88, 10.11], [-4.99, 1.49, 10.38], [-6.99, 6.42, 11.21], [-6.99, 11.21, 11.46], [-4.99, 9.39, 12.28], [-6.99, 3.57, 13.23], [-4.99, 5.38, 14.01], [-4.99, 0.63, 14.23], [-6.99, 7.3, 15.12], [-6.99, 2.0, 15.4], [-4.99, 9.64, 16.12], [-4.99, 4.33, 16.4], [-6.99, 11.0, 17.29], [-6.99, 6.26, 17.5], [-4.99, 8.07, 18.28], [-6.99, 2.25, 19.23], [-4.99, 0.44, 20.01], [-4.99, 5.18, 20.22], [-6.99, 10.15, 21.11], [-6.99, 3.82, 21.39], [-4.99, 7.81, 22.11], [-4.99, 1.49, 22.39], [-6.99, 6.45, 23.28], [-6.99, 11.2, 23.49], [-4.99, 9.39, 24.27], [-7.24, 3.6, 25.21], [-5.01, 5.67, 26.08], [-5.16, 0.83, 26.02], [-6.68, 7.18, 27.64], [-7.07, 2.26, 27.41], [-5.39, 10.21, 27.34], [-4.97, 4.17, 28.26], [-5.6, 2.09, 30.73], [-5.89, 6.12, 29.89], [-5.48, 10.25, 30.75], [-3.0, 2.22, 7.13], [-1.01, 0.53, 8.0], [-1.0, 5.28, 7.95], [-2.99, 10.08, 9.13], [-3.0, 4.04, 9.19], [-1.0, 7.88, 10.11], [-1.0, 1.49, 10.38], [-3.0, 6.42, 11.21], [-3.0, 11.21, 11.46], [-1.0, 9.39, 12.28], [-2.99, 3.57, 13.23], [-1.0, 5.38, 14.01], [-1.0, 0.63, 14.23], [-2.99, 7.3, 15.12], [-2.99, 2.0, 15.4], [-1.0, 9.64, 16.12], [-1.0, 4.33, 16.4], [-2.99, 11.0, 17.29], [-2.99, 6.26, 17.5], [-1.0, 8.07, 18.28], [-2.99, 2.25, 19.23], [-1.0, 0.44, 20.01], [-1.0, 5.18, 20.22], [-2.99, 10.15, 21.11], [-2.99, 3.82, 21.39], [-1.0, 7.81, 22.11], [-1.0, 1.49, 22.39], [-2.99, 6.45, 23.28], [-2.99, 11.2, 23.49], [-1.0, 9.39, 24.27], [-2.91, 3.75, 25.02], [-1.07, 5.62, 26.18], [-1.24, 0.47, 26.29], [-3.04, 7.17, 27.02], [-2.94, 2.34, 27.17], [-2.33, 10.25, 27.97], [-1.11, 4.14, 28.35], [-2.57, 0.58, 29.65], [-2.72, 7.5, 29.96], [-11.59, 10.36, 30.6], [-10.98, 2.22, 7.13], [-8.99, 0.53, 8.0], [-8.99, 5.28, 7.95], [-10.98, 10.08, 9.13], [-10.98, 4.04, 9.19], [-8.99, 7.88, 10.11], [-8.98, 1.49, 10.38], [-10.98, 6.42, 11.21], [-10.98, 11.21, 11.46], [-8.98, 9.39, 12.28], [-10.98, 3.57, 13.23], [-8.98, 5.38, 14.01], [-8.98, 0.63, 14.23], [-10.98, 7.3, 15.12], [-10.98, 2.0, 15.4], [-8.98, 9.64, 16.12], [-8.98, 4.33, 16.4], [-10.98, 11.0, 17.29], [-10.98, 6.26, 17.5], [-8.98, 8.07, 18.28], [-10.98, 2.25, 19.23], [-8.98, 0.44, 20.01], [-8.98, 5.18, 20.22], [-10.98, 10.15, 21.11], [-10.98, 3.82, 21.39], [-8.98, 7.81, 22.11], [-8.98, 1.49, 22.39], [-10.98, 6.45, 23.28], [-10.98, 11.2, 23.49], [-8.98, 9.39, 24.27], [-10.93, 3.42, 25.27], [-9.15, 5.21, 26.18], [-9.04, 0.31, 26.81], [-11.29, 7.4, 27.63], [-11.09, 2.3, 27.63], [-7.86, 11.14, 29.01], [-9.15, 4.07, 28.53], [-11.54, 2.12, 30.75], [-11.49, 6.99, 30.11], [-8.52, 8.78, 29.77], [-11.57, 10.45, 43.19], [-11.57, 1.81, 43.19], [-1.09, 9.04, 43.34], [-4.1, 9.04, 43.34], [-2.59, 1.81, 43.15], [-2.59, 10.45, 43.15], [-4.08, 9.04, 41.12], [-1.11, 9.04, 41.12], [-2.59, 10.49, 41.06], [-2.59, 1.77, 41.06], [-1.12, 0.32, 41.0], [-4.06, 0.31, 41.0], [-2.59, 1.75, 38.95], [-2.59, 10.51, 38.95], [-4.09, 0.31, 38.87], [-1.09, 0.31, 38.88], [-11.57, 10.51, 38.78], [-11.57, 1.76, 38.78], [-1.06, 0.31, 36.75], [-4.12, 0.31, 36.75], [-5.59, 1.77, 36.66], [-5.59, 10.49, 36.64], [-4.12, 9.04, 36.53], [-1.06, 9.04, 36.53], [-5.6, 10.5, 34.52], [-5.59, 1.76, 34.55], [-1.08, 9.06, 34.4], [-4.08, 9.07, 34.42], [-2.6, 1.78, 34.39], [-2.57, 10.5, 34.39], [-4.03, 3.24, 32.35], [-1.13, 9.06, 32.28], [-2.56, 10.53, 32.32], [-2.59, 1.8, 32.3], [-1.2, 0.34, 31.88], [-3.93, 0.34, 31.84], [-11.57, 4.64, 43.19], [-11.57, 7.63, 43.19], [-1.09, 3.22, 43.34], [-4.1, 3.22, 43.34], [-2.59, 7.63, 43.15], [-2.59, 4.64, 43.15], [-4.08, 3.22, 41.12], [-1.11, 3.22, 41.12], [-2.59, 4.67, 41.06], [-2.59, 7.59, 41.06], [-1.12, 6.13, 41.0], [-4.06, 6.13, 41.0], [-2.59, 7.57, 38.95], [-2.59, 4.7, 38.95], [-4.09, 6.13, 38.87], [-1.09, 6.13, 38.88], [-11.57, 4.69, 38.78], [-11.57, 7.57, 38.78], [-1.06, 6.14, 36.75], [-4.12, 6.14, 36.75], [-5.59, 7.59, 36.64], [-5.58, 4.67, 36.65], [-4.11, 3.23, 36.55], [-1.07, 3.23, 36.54], [-5.58, 4.66, 34.51], [-5.58, 7.61, 34.5], [-1.1, 3.21, 34.44], [-4.09, 3.21, 34.43], [-2.58, 7.61, 34.38], [-2.6, 4.67, 34.39], [-3.98, 9.05, 32.33], [-1.17, 3.25, 32.35], [-2.61, 4.68, 32.21], [-2.57, 7.58, 32.26], [-1.19, 6.11, 32.1], [-4.03, 6.14, 32.07], [-5.59, 10.45, 43.19], [-5.58, 1.81, 43.19], [-7.08, 9.04, 43.34], [-10.08, 9.04, 43.34], [-8.58, 1.81, 43.15], [-8.58, 10.45, 43.15], [-10.06, 9.04, 41.12], [-7.09, 9.04, 41.12], [-8.58, 10.49, 41.06], [-8.58, 1.77, 41.06], [-7.11, 0.32, 41.0], [-10.05, 0.31, 41.0], [-8.58, 1.75, 38.95], [-8.58, 10.51, 38.95], [-10.08, 0.31, 38.87], [-7.08, 0.31, 38.88], [-5.58, 10.51, 38.78], [-5.58, 1.76, 38.78], [-7.05, 0.31, 36.75], [-10.1, 0.31, 36.75], [-11.57, 1.77, 36.66], [-11.56, 10.49, 36.65], [-10.09, 9.04, 36.52], [-7.06, 9.04, 36.52], [-11.55, 10.5, 34.53], [-11.57, 1.76, 34.55], [-7.07, 9.05, 34.35], [-10.09, 9.05, 34.36], [-8.57, 1.76, 34.38], [-8.58, 10.46, 34.32], [-10.0, 3.22, 32.35], [-7.21, 8.99, 32.15], [-8.58, 10.55, 32.25], [-8.59, 1.75, 32.25], [-7.18, 0.33, 31.92], [-10.02, 0.31, 31.95], [-5.59, 4.64, 43.19], [-5.58, 7.63, 43.19], [-7.08, 3.22, 43.34], [-10.08, 3.22, 43.34], [-8.58, 7.63, 43.15], [-8.58, 4.64, 43.15], [-10.06, 3.22, 41.12], [-7.09, 3.22, 41.12], [-8.58, 4.67, 41.06], [-8.58, 7.59, 41.06], [-7.11, 6.13, 41.0], [-10.05, 6.13, 41.0], [-8.58, 7.57, 38.95], [-8.58, 4.7, 38.95], [-10.08, 6.13, 38.87], [-7.08, 6.13, 38.88], [-5.58, 4.69, 38.78], [-5.58, 7.57, 38.78], [-7.05, 6.13, 36.74], [-10.11, 6.13, 36.75], [-11.57, 7.59, 36.64], [-11.57, 4.67, 36.65], [-10.11, 3.22, 36.55], [-7.05, 3.22, 36.54], [-11.58, 4.65, 34.5], [-11.57, 7.6, 34.51], [-7.08, 3.2, 34.43], [-10.08, 3.19, 34.44], [-8.58, 7.62, 34.38], [-8.58, 4.65, 34.4], [-10.0, 9.0, 32.16], [-7.17, 3.23, 32.33], [-8.6, 4.67, 32.21], [-8.6, 7.47, 32.28], [-7.17, 6.08, 32.26], [-10.03, 6.09, 32.21]], "largest_force_eV_per_A": 0.027}, "notes_on_the_results": {"warnings": ["The joined cell has rearranged, moving an atom of Se in Sb₂Se₃ by 3.4 Å, and another search could end elsewhere.", "The crystals have begun to react or mix, and the values include that. These atoms have lost at least half of their shortest bonds to their own crystal, and are bonded to the other: 4 Se of Sb₂Se₃ (from Sb to Ti), 2 Sb of Sb₂Se₃ (from Se to Ti) and 1 Sb of Sb₂Se₃ (from Se to C)."]}, "run_times": ["structure search with the learned potential PET-MAD and D3 (264 atoms): 942 s on 16 vCPUs (AMD EPYC).", "r²SCAN+rVV10 potentials and edges of a bulk crystal in our DFT code (20 atoms): 27 s on 16 vCPUs (AMD EPYC).", "HSE06 band edges of a bulk crystal in our DFT code (20 atoms): 43 s on 16 vCPUs (AMD EPYC).", "r²SCAN+rVV10 relaxation of a slab in our DFT code, 3 runs (120 to 264 atoms): 101 to 1,156 s each on 16 vCPUs (AMD EPYC, Intel Xeon).", "r²SCAN+rVV10 single point of a slab in our DFT code (264 atoms): 596 s on 60 vCPUs (Intel Xeon).", "r²SCAN+rVV10 single point of a slab in our DFT code, 2 runs (120 to 144 atoms): 138 to 175 s each on 16 vCPUs (Intel Xeon)."]}